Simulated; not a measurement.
{"formula": "RuTa3S6", "space_group": "P6_322", "property": "orbital make-up of the electronic states", "method": {"name": "r²SCAN, with Löwdin's projections of the states", "program": "our DFT code", "known_error": "In our tests on 61 crystals, our DFT code and VASP agreed within 0.05 eV on a centre and 1 point on a share nine times in ten, but another choice of orbitals often changes a share by 10 to 60% of itself, and typically moves a centre by 0.1 eV, or by 0.3 for an early metal's d and 0.7 for a metal's p."}, "notes": ["Our DFT code projects the states on free atoms' orbitals, made orthogonal by Löwdin's method, and our own script averages over energy, so counts and shares are approximate.", "A shell's centre is the mean energy of the middle 80% of its filled states, over all its element's atoms, and its marks are the means around their 10% and 90% points. Its count includes its share of the bonds, so a formally empty shell has one too.", "Energies are from the Fermi level, and states are counted down to −12 eV, or −17 for Ta 5d and S 3p. A shell may have gaps between its marks, so its centre is a mean and needn't be a level. Weight in a distant band can pull a mark far out, and the centre too.", "Densities of states are of both spins, and are converged to about 5%, except beside narrow peaks and in dips. Those at the Fermi level are averaged over about 0.1 eV, so beside a steep edge they take in its tail.", "The rest of the states lies in shells that aren't named, such as most elements' outer s, or in no orbital, as between the atoms. Most metals' empty p shells aren't projected on, so their neighbours' counts and shares take in part of that weight.", "These states are calculated without spin–orbit coupling, which would split Ta 5d."], "values": {"filled_shells": {"Ru 4d": {"electrons_per_atom": 7.1, "centre_eV": -2.92, "lower_mark_eV": -6.4, "upper_mark_eV": -0.9}, "Ta 5d": {"electrons_per_atom": 4.0, "centre_eV": null, "lower_mark_eV": null, "upper_mark_eV": -0.9}, "S 3p": {"electrons_per_atom": 4.4, "centre_eV": -4.8, "lower_mark_eV": -7.0, "upper_mark_eV": -2.5}}, "states_at_the_fermi_level_per_eV_per_atom": 0.36, "mean_states_per_eV_per_atom_in_ranges_from_the_fermi_level": {"−1.5 to 0 eV": 0.38, "−0.3 to 0 eV": 0.32, "0 to 0.3 eV": 0.29, "0 to 1.5 eV": 0.32}, "shares_at_the_fermi_level_percent": {"Ta 5d": 35, "Ru 4d": 30, "S 3p": 27, "the rest": 8}, "states_at_the_fermi_level_per_eV_per_atom_of_its_element": {"Ru 4d": 1.07, "Ta 5d": 0.42, "S 3p": 0.16}}, "structure": {"cell": {"a": 5.753, "c": 11.958}, "sites": [["Ru", "2c", "1/3", "2/3", 0.25], ["Ta", "2a", 0, 0, 0], ["Ta", "4f", "1/3", "2/3", 0.5028], ["S", "12i", -0.0002, 0.3324, 0.6309]], "relaxed_in": "r²SCAN", "starting_structure": "a guess, made by putting other elements into another crystal's structure, and relaxing or resizing it with learned potentials"}, "ground_state": {"method": "r²SCAN", "program": "our DFT code", "energy_above_hull_meV_per_atom": 9, "magnetic_order": "none"}, "notes_on_the_results": {"notes": ["Part of Ta 5d lies far down, among the s bands, which pull its lower mark down to −10.3 eV, and can pull its centre too, which comes out at −3.82 eV, so neither is given as a value.", "Within 1.5 eV of the Fermi level the density of states, per eV and atom and averaged over about 0.1 eV, is highest (0.97) at the lower end of that range. Within 1.5 eV of the Fermi level it is lowest (0.12) at the upper end of that range."]}, "run_times": {"this_property": ["Our DFT code, r²SCAN single point with density of states (20 atoms, 147 k-points, 1,014-point k-mesh for the density of states): 45 s on 16 vCPUs (AMD EPYC)."]}}